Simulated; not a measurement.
{"reaction": "Sn(CH3)4 + Cl → Sn(CH2)(CH3)3 + HCl", "what": "Abstraction in the gas: Cl takes H from C.", "about": "One reaction of two uncharged molecules in the gas. The first is a precursor for atomic layer or chemical vapour deposition, a fragment of one or the product of its earlier exchanges, and the other a co-reactant, etchant, by-product or radical that it may meet. Such reactions run where doses overlap, and are only analogues of those on a surface. The reaction was listed by rule, so the same pair may react faster in another way, and its molecules may never have been made. Each is taken as a monomer, though some, such as BH3 and many of Al's, dimerise. Formulas show which atoms are joined, and no multiple bonds.", "method": {"program": "PySCF 2.15.1, in Gaussian basis sets with density fitting. Elements beyond Kr have scalar-relativistic core potentials, and lighter ones no relativity.", "search": "The learned potential OrbMol-v2 searched each molecule's shapes, conformers and spins. It sought the path from random guesses with the bonds half made, and by drawing the free molecules together, and followed each saddle down on both sides. Isomers of one complex are taken to interconvert freely.", "structures": "The lowest few forms of each molecule and the lowest path's saddles were relaxed in ωB97X-D3(BJ), in def2-TZVP with def2-SVP on C and H. So were that path's intermediates, and the reactants' complex and the deepest one where the potential binds them by over 34 kJ/mol, in one whole spin. That functional also gave the harmonic vibrations (by finite differences), the dipoles, the Mayer bond orders and the Hirshfeld charges, whose free atoms are spherical, spin-restricted Hartree–Fock ones.", "energies": "Single points on those structures in def2-TZVPD, with no counterpoise correction. ωB97M-V is the main method, and each molecule has the spin that is lowest in it. Open shells are unrestricted, and so is a singlet saddle, pair's complex or molecule with a partly filled d shell, where ωB97X-D3(BJ) finds that lower. Those states were tested for stability only in that functional, from which the others start. The d⁰ molecules of Cr, Ru and Os were tested too, unless a doubt says otherwise, but are taken as open shells only where all four functionals prefer that by 8 kJ/mol or more, since exact exchange favours it. Other singlet molecules are restricted and untested. r²SCAN has no exact exchange, and usually puts barriers too low. Spin–orbit coupling is left out, but for the levels of free O, OH and halogen atoms, which are from separate first-order PBE0 runs in our DFT code.", "CCSD(T)": "On restricted Hartree–Fock orbitals with a frozen core, in def2-TZVPP, plus MP2's change on going to def2-QZVPP. It isn't extrapolated to a complete basis. Transition metals' outer s and p shells, and the d shells of Ga to Br and In to I, are correlated in these valence bases with no counterpoise correction, which overbinds their saddles and complexes (by up to 26 kJ/mol, or 39%, in a few tests in MP2).", "thermal_terms": "Ideal gases at 1 bar, of rigid rotors with unscaled harmonic vibrations, each in one conformer. The entropy of modes under about 100 cm⁻¹ is damped by Grimme's formula. All the methods share these terms.", "rates": "Transition-state theory from the free reactants over each saddle, with Eckart's tunnelling. That is in series with their meeting, as hard spheres 5 Å across, and with the products' parting, by detailed balance with such a meeting (or for a single product, with its falling apart at kT/h). They're forward rates, in the limit of high pressure, with any complex in a steady state. An error of 10 kJ/mol changes one eightfold at 300 °C. The shared entropies' error can be tenfold too, and isn't in the spread."}, "known_errors": ["Against measurements on small molecules, ωB97M-V missed three of our five marks. Its reaction enthalpies are off by 7 kJ/mol on average (8%) in 27 cases with no transition metal, which passed, and by 20 (24%) in 14 with one, which missed. Its 16 rates of abstraction are off threefold on average, which passed. Its 12 other rates are off twentyfold, and their changes between like cases by 106%, which missed. The worst are its only two of transition metals: Ti(NMe2)4 with NH3 is ten million times too slow, for no known reason, and Fe(CO)4 with H2, which changes spin, 20,000 times too fast. Its 20 activation energies are off by 7 kJ/mol (42%), which missed. In that order CCSD(T), which lacks that Ti case, is off by 6%, 16%, elevenfold, eightfold and 21%. Four more cases have no calculated rate. Nearly all the rates are of silanes and germanes, and none is of Mo, W, Ru, Rh or Ir, nor of an exchange between centres, a silylation, an addition to an oxo or a transfer of O.", "In 47 random cases with a rate, most of them small, a separate search from other random starts gave one over ten times higher in 1 (2%), by 300,000 times, and over ten times lower in 2.", "DFT refines only the potential's lowest saddle for a stage, unless that fails. "], "molecules": {"Sn(CH3)4": {"spin": "singlet", "reacting_bonds": ["C–H 1.10 Å, order 0.95"], "charges_e": ["Sn +0.52", "C -0.26"], "dipole_D": 0.0, "symmetry_number": 12}, "Cl": {"spin": "doublet", "dipole_D": 0.0, "symmetry_number": 1}, "Sn(CH2)(CH3)3": {"spin": "doublet", "charges_e": ["Sn +0.51"], "dipole_D": 0.2, "symmetry_number": 1}, "HCl": {"spin": "singlet", "reacting_bonds": ["Cl–H 1.28 Å, order 0.99"], "charges_e": ["Cl -0.13"], "dipole_D": 1.26, "symmetry_number": 1}}, "reaction_enthalpy_at_298_K_kJ_mol": {"ωB97M-V": -1.5, "PW6B95-D3(BJ)": -1.5, "PBE0-D3(BJ)": -6.5, "r²SCAN-D4": -18.1, "CCSD(T)": -0.1, "range": "18.0 kJ/mol, of values near zero", "signs": "too near zero to tell"}, "of_which_zero_point_kJ_mol": -18.5, "reaction_entropy_at_298_K_J_mol_K": 56.0, "ωB97M-V_reaction_free_energy_at_1_bar_kJ_mol": {"100 °C": -22.3, "200 °C": -27.9, "300 °C": -33.6, "400 °C": -39.2}, "paths": [{"whole_spin": "doublet", "tries": 160, "path": "The lowest found. A lower one may exist.", "stages": [{"saddle_between": "the reactants' complex and the products' complex, by descents on the potential, whose saddle is like this one", "imaginary_mode_cm-1": "964i", "enthalpy_over_the_free_reactants_at_298_K_kJ_mol": {"ωB97M-V": -15.2, "PW6B95-D3(BJ)": -25.8, "PBE0-D3(BJ)": -36.1, "r²SCAN-D4": -49.5, "CCSD(T)": -10.5, "range": "39.0 kJ/mol, 142% of their mean size", "signs": "agree"}, "of_which_zero_point_kJ_mol": -17.7, "entropy_at_298_K_J_mol_K": -101.7, "parting": ["C–H 1.40 Å, order 0.41"], "forming": ["Cl–H 1.47 Å, order 0.61"], "charge_on_the_first_reactants_atoms_e": 0.19, "spin_on_them": 0.67, "structure_Å": "Sn 0.00 0.00 0.00; C 0.21 1.58 -1.40; H -0.19 1.29 -2.38; H 1.27 1.86 -1.52; H -0.34 2.46 -1.04; C -2.02 -0.59 0.26; H -2.10 -1.41 0.99; H -2.46 -0.93 -0.69; H -2.61 0.26 0.63; C 0.68 0.75 1.90; H 0.47 0.19 2.82; H 1.62 1.31 1.96; H -0.27 1.78 1.97; C 1.24 -1.66 -0.50; H 0.94 -2.08 -1.47; H 2.29 -1.35 -0.57; H 1.16 -2.45 0.26; Cl -1.25 2.87 2.08"}]}], "rates": {"°C": [100, 200, 300, 400], "log10_rate_constant_cm3_per_molecule_and_s": {"ωB97M-V": [-9.8, -10.0, -10.2, -10.3], "PW6B95-D3(BJ)": [-9.4, -9.4, -9.5, -9.6], "PBE0-D3(BJ)": [-9.4, -9.3, -9.3, -9.3], "r²SCAN-D4": [-9.4, -9.3, -9.3, -9.3], "CCSD(T)": [-10.4, -10.5, -10.6, -10.6], "range": [1.0, 1.2, 1.3, 1.3]}, "ωB97M-V_log10_chance_per_collision": [-0.4, -0.7, -0.9, -1.0], "ωB97M-V_limited_at_300_°C_by": "a saddle", "ωB97M-V_tunnelling_factor_at_the_highest_saddle": [1.0, 1.0, 1.0, 1.0]}, "run_times": ["search over shapes, conformers and spins, with the learned potential OrbMol-v2, 3 runs (2 to 17 atoms): 10 to 54 s each on 4 vCPUs (AMD EPYC).", "ωB97X-D3(BJ) relaxations and vibrations, and single points in four functionals, in PySCF, 2 runs (16 to 17 atoms): 384 to 560 s each on 8 vCPUs (AMD EPYC).", "ωB97X-D3(BJ) relaxations and vibrations, and single points in four functionals, in PySCF, 2 runs (1 to 2 atoms): 4 to 8 s each on 4 vCPUs (AMD EPYC).", "search for a reaction's path, with the learned potential OrbMol-v2, 2 runs (18 atoms): 385 to 403 s each on 16 vCPUs (AMD EPYC).", "ωB97X-D3(BJ) saddle search and vibrations, and single points in four functionals, in PySCF (18 atoms): 1,152 s on 8 vCPUs (Intel Xeon).", "CCSD(T) in a triple-zeta basis, and MP2 in that and a quadruple-zeta one, in PySCF, 2 runs (16 to 18 atoms): 10,534 to 12,015 s each on 32 vCPUs (AMD EPYC, Intel Xeon).", "CCSD(T) in a triple-zeta basis, and MP2 in that and a quadruple-zeta one, in PySCF (17 atoms): 1,463 s on 16 vCPUs (AMD EPYC).", "CCSD(T) in a triple-zeta basis, and MP2 in that and a quadruple-zeta one, in PySCF, 2 runs (1 to 2 atoms): 4 s each on 4 vCPUs (AMD EPYC)."]}